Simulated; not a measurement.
{"reaction": "SiH4 + O → SiH3 + OH", "what": "Abstraction in the gas: O takes H from Si.", "about": "One reaction of two uncharged molecules in the gas. The first is a precursor for atomic layer or chemical vapour deposition, a fragment of one or the product of its earlier exchanges, and the other a co-reactant, etchant, by-product or radical that it may meet. Such reactions run where doses overlap, and are only analogues of those on a surface. The reaction was listed by rule, so the same pair may react faster in another way, and its molecules may never have been made. Each is taken as a monomer, though some, such as BH3 and many of Al's, dimerise. Formulas show which atoms are joined, and no multiple bonds.", "method": {"program": "PySCF 2.15.1, in Gaussian basis sets with density fitting. Elements beyond Kr have scalar-relativistic core potentials, and lighter ones no relativity.", "search": "The learned potential OrbMol-v2 searched each molecule's shapes, conformers and spins. It sought the path from random guesses with the bonds half made, and by drawing the free molecules together, and followed each saddle down on both sides. Isomers of one complex are taken to interconvert freely.", "structures": "The lowest few forms of each molecule and the lowest path's saddles were relaxed in ωB97X-D3(BJ), in def2-TZVP with def2-SVP on C and H. So were that path's intermediates, and the reactants' complex and the deepest one where the potential binds them by over 34 kJ/mol, in one whole spin. That functional also gave the harmonic vibrations (by finite differences), the dipoles, the Mayer bond orders and the Hirshfeld charges, whose free atoms are spherical, spin-restricted Hartree–Fock ones.", "energies": "Single points on those structures in def2-TZVPD, with no counterpoise correction. ωB97M-V is the main method, and each molecule has the spin that is lowest in it. Open shells are unrestricted, and so is a singlet saddle, pair's complex or molecule with a partly filled d shell, where ωB97X-D3(BJ) finds that lower. Those states were tested for stability only in that functional, from which the others start. The d⁰ molecules of Cr, Ru and Os were tested too, unless a doubt says otherwise, but are taken as open shells only where all four functionals prefer that by 8 kJ/mol or more, since exact exchange favours it. Other singlet molecules are restricted and untested. r²SCAN has no exact exchange, and usually puts barriers too low. Spin–orbit coupling is left out, but for the levels of free O, OH and halogen atoms, which are from separate first-order PBE0 runs in our DFT code.", "CCSD(T)": "On restricted Hartree–Fock orbitals with a frozen core, in def2-TZVPP, plus MP2's change on going to def2-QZVPP. It isn't extrapolated to a complete basis. Transition metals' outer s and p shells, and the d shells of Ga to Br and In to I, are correlated in these valence bases with no counterpoise correction, which overbinds their saddles and complexes (by up to 26 kJ/mol, or 39%, in a few tests in MP2).", "thermal_terms": "Ideal gases at 1 bar, of rigid rotors with unscaled harmonic vibrations, each in one conformer. The entropy of modes under about 100 cm⁻¹ is damped by Grimme's formula. All the methods share these terms.", "rates": "Transition-state theory from the free reactants over each saddle, with Eckart's tunnelling. That is in series with their meeting, as hard spheres 5 Å across, and with the products' parting, by detailed balance with such a meeting (or for a single product, with its falling apart at kT/h). They're forward rates, in the limit of high pressure, with any complex in a steady state. An error of 10 kJ/mol changes one eightfold at 300 °C. The shared entropies' error can be tenfold too, and isn't in the spread."}, "known_errors": ["Against measurements on small molecules, ωB97M-V missed three of our five marks. Its reaction enthalpies are off by 7 kJ/mol on average (8%) in 27 cases with no transition metal, which passed, and by 20 (24%) in 14 with one, which missed. Its 16 rates of abstraction are off threefold on average, which passed. Its 12 other rates are off twentyfold, and their changes between like cases by 106%, which missed. The worst are its only two of transition metals: Ti(NMe2)4 with NH3 is ten million times too slow, for no known reason, and Fe(CO)4 with H2, which changes spin, 20,000 times too fast. Its 20 activation energies are off by 7 kJ/mol (42%), which missed. In that order CCSD(T), which lacks that Ti case, is off by 6%, 16%, elevenfold, eightfold and 21%. Four more cases have no calculated rate. Nearly all the rates are of silanes and germanes, and none is of Mo, W, Ru, Rh or Ir, nor of an exchange between centres, a silylation, an addition to an oxo or a transfer of O.", "In 47 random cases with a rate, most of them small, a separate search from other random starts gave one over ten times higher in 1 (2%), by 300,000 times, and over ten times lower in 2.", "DFT refines only the potential's lowest saddle for a stage, unless that fails. "], "molecules": {"SiH4": {"spin": "singlet", "reacting_bonds": ["Si–H 1.48 Å, order 0.96"], "charges_e": ["Si +0.29"], "dipole_D": 0.0, "symmetry_number": 12}, "O": {"spin": "triplet", "dipole_D": 0.0, "symmetry_number": 1}, "SiH3": {"spin": "doublet", "dipole_D": 0.01, "symmetry_number": 3}, "OH": {"spin": "doublet", "reacting_bonds": ["O–H 0.98 Å, order 0.99"], "charges_e": ["O -0.17"], "dipole_D": 1.75, "symmetry_number": 1}}, "reaction_enthalpy_at_298_K_kJ_mol": {"ωB97M-V": -42.7, "PW6B95-D3(BJ)": -45.2, "PBE0-D3(BJ)": -56.6, "r²SCAN-D4": -67.8, "CCSD(T)": -41.3, "range": "26.5 kJ/mol, 52% of their mean size", "signs": "agree"}, "of_which_zero_point_kJ_mol": -4.3, "reaction_entropy_at_298_K_J_mol_K": 35.0, "ωB97M-V_reaction_free_energy_at_1_bar_kJ_mol": {"100 °C": -55.8, "200 °C": -59.4, "300 °C": -63.0, "400 °C": -66.6}, "paths": [{"whole_spin": "triplet", "tries": 192, "path": "The lowest found. A lower one may exist.", "stages": [{"saddle_between": "the reactants' complex and the products' complex, by descents in DFT", "imaginary_mode_cm-1": "554i", "enthalpy_over_the_free_reactants_at_298_K_kJ_mol": {"ωB97M-V": 1.7, "PW6B95-D3(BJ)": -7.9, "PBE0-D3(BJ)": -13.8, "r²SCAN-D4": -26.4, "CCSD(T)": 17.2, "range": "43.6 kJ/mol, 325% of their mean size", "signs": "differ"}, "of_which_zero_point_kJ_mol": -7.7, "entropy_at_298_K_J_mol_K": -91.3, "parting": ["Si–H 1.58 Å, order 0.69"], "forming": ["O–H 1.42 Å, order 0.31"], "other_bonds_between_the_two": ["Si–O 3.00 Å, order 0.13"], "charge_on_the_first_reactants_atoms_e": 0.11, "spin_on_them": 0.37, "structure_Å": "Si 0.00 0.00 0.00; H -0.15 -1.20 0.86; H 0.45 -0.37 -1.36; H 0.92 0.99 0.61; H -1.42 0.67 -0.12; O -2.72 1.25 -0.18"}], "lowest_complexes_found": [{"what": "the reactants' complex", "enthalpy_over_the_free_reactants_at_298_K_kJ_mol": {"ωB97M-V": -2.0, "PW6B95-D3(BJ)": -2.3, "PBE0-D3(BJ)": -2.1, "r²SCAN-D4": -2.0, "range": "0.3 kJ/mol, of values near zero", "signs": "too near zero to tell"}, "entropy_at_298_K_J_mol_K": -68.6, "parting": ["Si–H 1.48 Å, order 0.96"], "forming": ["O–H 3.17 Å, order 0.00"], "charge_on_the_first_reactants_atoms_e": -0.05, "spin_on_them": 0.01}]}], "rates": {"°C": [100, 200, 300, 400], "log10_rate_constant_cm3_per_molecule_and_s": {"ωB97M-V": [-11.3, -11.1, -10.9, -10.8], "PW6B95-D3(BJ)": [-10.1, -10.2, -10.1, -10.1], "PBE0-D3(BJ)": [-9.5, -9.6, -9.7, -9.7], "r²SCAN-D4": [-9.2, -9.2, -9.2, -9.2], "CCSD(T)": [-13.5, -12.8, -12.3, -12.0], "range": [4.3, 3.6, 3.1, 2.8]}, "ωB97M-V_log10_chance_per_collision": [-2.2, -2.0, -1.9, -1.8], "ωB97M-V_limited_at_300_°C_by": "a saddle", "ωB97M-V_tunnelling_factor_at_the_highest_saddle": [1.2, 1.1, 1.1, 1.1]}, "doubts": ["Some of these results are doubtful; see the notes after them."], "notes_on_the_results": {"doubts": ["The triplet saddle has a second imaginary mode, of 207i cm⁻¹, which is counted as real. A lower structure may lie near."]}, "run_times": ["search over shapes, conformers and spins, with the learned potential OrbMol-v2, 3 runs (2 to 5 atoms): 9 to 13 s each on 4 vCPUs (AMD EPYC, Intel Xeon).", "ωB97X-D3(BJ) relaxations and vibrations, and single points in four functionals, in PySCF, 4 runs (1 to 5 atoms): 5 to 24 s each on 4 vCPUs (AMD EPYC).", "search for a reaction's path, with the learned potential OrbMol-v2, 2 runs (6 atoms): 71 to 125 s each on 16 vCPUs (AMD EPYC).", "ωB97X-D3(BJ) saddle search and vibrations, and single points in four functionals, in PySCF (6 atoms): 413 s on 4 vCPUs (AMD EPYC).", "ωB97X-D3(BJ) relaxation of a complex, its vibrations, and single points in four functionals, in PySCF (6 atoms): 191 s on 4 vCPUs (AMD EPYC).", "CCSD(T) in a triple-zeta basis, and MP2 in that and a quadruple-zeta one, in PySCF, 5 runs (1 to 6 atoms): 5 to 74 s each on 4 vCPUs (AMD EPYC)."]}